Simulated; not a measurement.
{"film": "amorphous In–Ga–Zn oxide (In:Ga:Zn = 3:1:1)", "defect": "one H in an oxygen vacancy", "series": "Single H atoms in oxygen vacancies in amorphous In–Ga–Zn oxide (In:Ga:Zn = 3:1:1), from site to site", "method": "Plane-wave PAW DFT in our DFT code, at the one k-point (¼, ¼, ¼) and at the film's own fixed lattice. r²SCAN found the structures, with the middle of a smooth cutoff at 330 eV in the searches and then at 540 eV. HSE06, DD-PBE0 and HISS are single points at those structures, at 510 eV. DD-PBE0 has 1/ε∞ = 0.26 of exact exchange, by the film's calculated ε∞, and HISS is a double range-separated hybrid. An even number of electrons was relaxed without spin, and then tested for a lower magnetic state in r²SCAN, but in the hybrids only at saddles with a narrow gap. \"HSE06, relaxed\" is no single point, but has each structure converged again in HSE06. At each charge DFT relaxed starting structures about the site, and for a full shell that stayed there a learned potential proposed more. The lowest form at the site was taken, which needn't be the lowest in the cell. Where hops were searched, it then settled, step by step, into any lower minimum that it reaches with its electrons kept, either over less than 0.2 eV or, if that minimum is no hop away, by a way no higher than its lowest hop. Values are for the settled form unless they say otherwise. Only forms with the H on metal were searched, and a hydroxyl beside trapped electrons may lie lower. Further electrons count as the defect's if a metal within 4.2 Å of the H has a good share of them, so their trap may be a new bond beside it. Some starts at −1 moved metals or an O by 1 to 3 Å to make room for one, and how fast such a form arises is unknown. The learned potential followed up only the first round of those starts, and only where that gave a new or lower form. A hop moves an O or H by over 1.5 Å to another site, or changes what an H is bonded to. It keeps any trapped electrons at every minimum and saddle on its way, and in r²SCAN has a barrier back of at least 0.15 eV. Its barrier is r²SCAN's highest saddle over the start, with no zero-point energy or correction for images. Where it has several, those within 0.1 eV of that one were tested too, and some lower ones, as where its prefactor is large. Its rate adds the waiting time over any of them that lengthens the wait by a quarter or more in some method. An untested one may still be the slowest. A rate is along that one way, and counts no time in any minimum but the start. A hop's end may fall further. A single hop may be undone, so these aren't the activation energies of diffusion. Climbing-image nudged elastic bands (NEBs) ran towards the likeliest neighbouring minima. A saddle was sought at each hump, and any that converged was relaxed down both sides, until saddles, or NEBs with no hump, joined the two ends, or a few rounds had run. The lowest hops found are given, with each sort of end in turn. Rates are from harmonic transition-state theory with quantum modes and no thermal expansion, times Skodje and Truhlar's tunnelling factor for a parabolic barrier. A prefactor is one saddle's rate divided by exp(−barrier/kT), so it includes the zero-point energy, which the barrier leaves out. Every method's rate has r²SCAN's prefactor, in which any other mode within 15 cm⁻¹ of zero counts as 15. The modes are the whole cell's, at the lower cutoff. Structures and charges are r²SCAN's. In, Ga and Zn count as bonded to O within 2.65, 2.35 and 2.5 Å, and to H within 2.45, 2.2 and 2.25. A bond to O is broken or made if it passes that by 0.15 Å on both sides. Coordinates are in Å from the O, the vacant site, the H or the middle of two H.", "film's_making": "The film is modelled by 8 cubic, periodic and stoichiometric cells of 168 atoms, with no surface and no hydrogen of their own. A learned potential cooled each from a melt, at 10 K/ps from 1,900 to 700 K, at no pressure. r²SCAN relaxed the cells to zero pressure, though a cube keeps a shear stress of about 1 GPa, and aged them: it put a vacancy (neutral, and +2) or a proton at each O, or a hydride beside each metal atom, relaxed, undid that and relaxed again, and kept any form that was over 0.04 eV lower with no O–O or metal–metal bond. A wider search can still find lower ones. A sputtered or ALD film isn't made so, and its structure may differ.", "known_errors": "At 34 sites r²SCAN's search was repeated with twice the effort and another seed. Of their 50 lowest barriers, 37 stayed within 0.05 eV. The rest moved by a median of 24%, and three several-fold, mostly as the defect began in another form. At the full cutoff and with opposite finite differences, 12 hops' r²SCAN prefactors moved by 0.08 of a decade (root mean square; 20%), but the harmonic approximation itself wasn't tested. Converged again in cells eight times as large, in r²SCAN at the lower cutoff, 61 barriers moved by 0.10 eV (root mean square; 12% of their mean), and most where the defect rearranges the film widely. Nine more had saddles whose filled level lay over r²SCAN's conduction edge or within 0.3 eV of it, and at least four of those ionised. Even with their electrons kept at the defect, the nine fell by 25% on average (17% in HSE06 at those structures), and two by over 75%. At the same structures, 31 r²SCAN barriers differed in VASP by 0.05 eV (root mean square; 6%). Against the RPA at the same structures, 36 barriers of defects with H were on average 12% lower in r²SCAN, and 7 to 8% in HSE06 and DD-PBE0, while HISS's scattered by 12%. For 24 of bare vacancies, the root mean square difference was 5% in HSE06 and DD-PBE0, 10% in r²SCAN and 14% in HISS.", "lab_check": "We found no measured barrier or rate that is known to be this defect's, so these values are unchecked. Models of films' anneals and transistors' drift that were built on like calculations have missed their tests against measurements.", "cell": {"atoms": "In42 Ga14 Zn14 O98", "side_Å": 13.07, "film's_density_g/cm³": 6.27}, "site": "cell 5, site 99 (In3Zn), an O that was chosen at random, apart from its cell's others", "charges": [{"charge": "+1", "start": {"vacant_O_site_in_the_perfect_film": {"its_metals_(and_how_many_O_each_has)": "Zn at 2.10 Å (4 O), In at 2.10 Å (5 O), In at 2.18 Å (5 O), In at 2.24 Å (6 O)", "Bader_charge_e": -1.27, "electron's_potential_energy_over_the_mean_at_O_eV": 0.24}, "hydrogen_is": "H on metal", "hydrogen": [{"nearest_O_Å": 2.415, "its_metals": "In at 1.83 Å (4 O), In at 2.09 Å (4 O)", "Bader_charge_e": -0.41}]}, "search": "36 relaxations at neighbouring places, 10 NEBs and 12 saddles", "ionising": "It can give electrons to the conduction band, as it becomes a hydroxyl. In r²SCAN the lowest such way found has its top 0.52 eV over the start. That is only an upper bound, and has no rate, since the band lies well over its true edge at this k-point. That way is lower than any hop that was found at this charge, so in r²SCAN it would probably ionise first.", "hops": [{"hop": "H moves among the metals", "saddles_on_the_way": 1, "H_moves_Å": [2.84], "film's_change": {"furthest_move": "O by 1.77 Å", "move_over_0.5_Å": "1 O", "bonds_broken": "1 In–O", "bonds_made": "1 In–O"}, "saddle": {"its_unstable_mode_moves_most": "O", "hydrogen": [{"nearest_O_Å": 2.447, "its_metals": "In at 1.89 Å (4 O), In at 2.11 Å (4 O), In at 2.29 Å (5 O)", "Bader_charge_e": -0.45}], "moving_O's_metals": "Zn at 1.97 Å (4 O), In at 2.07 Å (4 O), In at 2.12 Å (4 O)", "atoms_within_3.5_Å_of_the_moving_O_xyz": "O 0.00 0.00 0.00; Zn -0.26 -1.70 0.96; In 1.93 0.52 -0.53; In -0.91 1.89 0.23; H 0.73 2.25 -0.62; In -0.24 -1.61 -2.14; O 0.35 -2.73 -0.51; O -1.91 -1.17 1.82; O 1.75 -0.49 -2.37; O -2.83 1.12 -0.02; O 2.82 -0.48 1.06; O -2.35 -1.46 -1.65; Ga -2.89 0.32 -1.64; O 0.54 -1.97 2.77; O -1.71 1.17 -2.77", "imaginary_wavenumber_cm⁻¹": 79}, "end": {"hydrogen_is": "H on metal", "hydrogen": [{"nearest_O_Å": 2.629, "its_metals": "In at 1.95 Å (4 O), In at 2.06 Å (5 O)", "Bader_charge_e": -0.46}]}, "end_over_the_start_eV": {"r²SCAN": -0.11, "HSE06": -0.05, "DD-PBE0": -0.05, "HISS": -0.02, "HSE06, relaxed": -0.05}, "barrier_eV": {"r²SCAN": 0.7, "HSE06": 0.75, "DD-PBE0": 0.75, "HISS": 0.82, "HSE06, relaxed": 0.75}, "barrier's_range_across_methods": {"eV": 0.12, "percent_of_their_mean": 16}, "zero-point_change_eV": -0.02, "rates": {"100 °C": {"prefactor_THz": 11.0, "log10_of_the_rate_per_second": {"r²SCAN": 3.6, "HSE06": 3.0, "DD-PBE0": 2.9, "HISS": 2.0, "HSE06, relaxed": 2.9}, "range_in_decades": 1.6, "H's_rate_over_D's": 1.0}, "250 °C": {"prefactor_THz": 10.0, "log10_of_the_rate_per_second": {"r²SCAN": 6.3, "HSE06": 5.8, "DD-PBE0": 5.8, "HISS": 5.1, "HSE06, relaxed": 5.8}, "range_in_decades": 1.1, "H's_rate_over_D's": 1.0}, "400 °C": {"prefactor_THz": 10.0, "log10_of_the_rate_per_second": {"r²SCAN": 7.8, "HSE06": 7.4, "DD-PBE0": 7.4, "HISS": 6.9, "HSE06, relaxed": 7.4}, "range_in_decades": 0.9, "H's_rate_over_D's": 1.0}}}, {"hop": "H moves among the metals", "saddles_on_the_way": 1, "H_moves_Å": [3.97], "film's_change": {"furthest_move": "O by 0.63 Å", "move_over_0.5_Å": "2 O", "bonds_made": "2 Zn–O"}, "saddle": {"its_unstable_mode_moves_most": "H", "hydrogen": [{"nearest_O_Å": 2.26, "its_metals": "Zn at 1.73 Å (3 O), In at 1.83 Å (4 O)", "Bader_charge_e": -0.43}], "atoms_within_3.5_Å_of_the_moving_H_xyz": "H 0.00 0.00 0.00; Zn -1.33 -0.55 0.95; In 0.88 1.56 -0.41; O -1.37 -1.70 -0.57; O 0.57 0.73 -2.37; O -0.28 2.25 1.26; In -1.40 -0.49 -2.25; O 2.22 1.06 1.14; O -0.56 -0.60 2.75; In 2.68 -1.02 1.16; In 0.74 1.16 2.86; O 1.47 -2.68 1.50; O -2.94 0.22 1.73; Zn 2.44 -0.09 -2.42; Zn -0.54 -3.34 -0.71", "imaginary_wavenumber_cm⁻¹": 161}, "end": {"hydrogen_is": "H on metal", "hydrogen": [{"nearest_O_Å": 2.463, "its_metals": "In at 1.88 Å (5 O), In at 1.95 Å (4 O)", "Bader_charge_e": -0.42}]}, "end_over_the_start_eV": {"r²SCAN": 0.57, "HSE06": 0.59, "DD-PBE0": 0.59, "HISS": 0.65}, "barrier_eV": {"r²SCAN": 1.14, "HSE06": 1.21, "DD-PBE0": 1.22, "HISS": 1.28, "HSE06, relaxed": 1.2}, "barrier's_range_across_methods": {"eV": 0.14, "percent_of_their_mean": 11}, "zero-point_change_eV": 0.0, "rates": {"100 °C": {"prefactor_THz": 9.0, "log10_of_the_rate_per_second": {"r²SCAN": -2.4, "HSE06": -3.3, "DD-PBE0": -3.5, "HISS": -4.3, "HSE06, relaxed": -3.3}, "range_in_decades": 1.9, "H's_rate_over_D's": 1.1}, "250 °C": {"prefactor_THz": 9.7, "log10_of_the_rate_per_second": {"r²SCAN": 2.0, "HSE06": 1.4, "DD-PBE0": 1.3, "HISS": 0.7, "HSE06, relaxed": 1.4}, "range_in_decades": 1.3, "H's_rate_over_D's": 1.1}, "400 °C": {"prefactor_THz": 10.0, "log10_of_the_rate_per_second": {"r²SCAN": 4.5, "HSE06": 4.0, "DD-PBE0": 3.9, "HISS": 3.5, "HSE06, relaxed": 4.0}, "range_in_decades": 1.0, "H's_rate_over_D's": 1.1}}, "notes": ["At the end, relaxing in HSE06 led to another structure, with a move of 2.2 Å, so that has no value."]}, {"hop": "H moves among the metals", "saddles_on_the_way": 1, "H_moves_Å": [3.72], "film's_change": {"furthest_move": "O by 1.09 Å", "move_over_0.5_Å": "3 O and 1 In", "bonds_broken": "1 In–O", "bonds_made": "2 In–O and 1 Zn–O"}, "saddle": {"its_unstable_mode_moves_most": "H", "hydrogen": [{"nearest_O_Å": 2.269, "its_metals": "In at 1.85 Å (5 O), In at 1.97 Å (6 O)", "Bader_charge_e": -0.43}], "atoms_within_3.5_Å_of_the_moving_H_xyz": "H 0.00 0.00 0.00; In 1.73 -0.36 -0.54; In -0.73 1.64 0.82; O 0.31 -1.45 -1.72; O -2.19 0.41 -0.45; O 1.67 1.57 0.62; Ga -1.45 -0.70 -1.80; O -0.69 0.09 2.36; In -1.18 -1.90 2.17; O 2.73 -1.50 0.85; In 1.67 2.73 -1.15; O -0.33 3.39 -0.32; O -1.94 -2.59 -1.20; O 2.61 0.88 -2.08; O -0.80 0.35 -3.36", "imaginary_wavenumber_cm⁻¹": 253}, "end": {"hydrogen_is": "H on metal", "hydrogen": [{"nearest_O_Å": 2.491, "its_metals": "In at 1.89 Å (6 O), In at 2.41 Å (6 O)", "Bader_charge_e": -0.47}]}, "end_over_the_start_eV": {"r²SCAN": 1.17, "HSE06": 1.26, "DD-PBE0": 1.27, "HISS": 1.46, "HSE06, relaxed": 1.25}, "barrier_eV": {"r²SCAN": 1.79, "HSE06": 1.88, "DD-PBE0": 1.9, "HISS": 2.09, "HSE06, relaxed": 1.86}, "barrier's_range_across_methods": {"eV": 0.3, "percent_of_their_mean": 16}, "zero-point_change_eV": -0.06, "rates": {"100 °C": {"prefactor_THz": 150.0, "log10_of_the_rate_per_second": {"r²SCAN": -10.0, "HSE06": -11.2, "DD-PBE0": -11.5, "HISS": -14.0, "HSE06, relaxed": -11.0}, "range_in_decades": 4.1, "H's_rate_over_D's": 1.2}, "250 °C": {"prefactor_THz": 130.0, "log10_of_the_rate_per_second": {"r²SCAN": -3.1, "HSE06": -4.0, "DD-PBE0": -4.2, "HISS": -6.0, "HSE06, relaxed": -3.9}, "range_in_decades": 2.9, "H's_rate_over_D's": 1.2}, "400 °C": {"prefactor_THz": 120.0, "log10_of_the_rate_per_second": {"r²SCAN": 0.7, "HSE06": 0.0, "DD-PBE0": -0.1, "HISS": -1.5, "HSE06, relaxed": 0.1}, "range_in_decades": 2.3, "H's_rate_over_D's": 1.2}}}]}], "note_on_the_runs": "A run of rough relaxations has up to four, with the time of all and the steps of the longest.", "run_times": ["rough r²SCAN relaxations of a search, in our DFT code, 9 runs (168 atoms): 387 to 618 s each on 8 vCPUs (AMD EPYC).", "rough r²SCAN bands, with their saddles and descents, in our DFT code, 10 runs (168 atoms): 505 to 2,086 s each on 8 vCPUs (AMD EPYC, Intel Xeon).", "r²SCAN saddle search and single point, in our DFT code, 4 runs (168 atoms): 307 to 345 s each on 8 vCPUs (AMD EPYC).", "single points in HSE06, DD-PBE0, HISS, with the search for lower states, in our DFT code, 6 runs (168 atoms): 37 to 49 s each on one H200.", "HSE06 saddle search and single point, in our DFT code, 3 runs (168 atoms): 28 to 30 s each on one H200.", "r²SCAN relaxation and single point, in our DFT code, 3 runs (168 atoms): 261 to 353 s each on 8 vCPUs (AMD EPYC).", "HSE06 relaxation and single point, in our DFT code, 3 runs (168 atoms): 24 to 30 s each on one H200.", "the whole cell's rough r²SCAN force constants, by finite differences, in our DFT code, 4 runs (168 atoms): 174 to 195 s each on one H200."]}